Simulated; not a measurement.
{"formula": "Fr2NaCmCl6", "space_group": "Fm-3m", "property": "magnetic ground state among collinear orders", "method": {"name": "r²SCAN+rVV10", "program": "dft", "known_error": "On compounds of Ce, Yb and the actinides in our tests, it told rightly whether a magnet has a net moment or is an antiferromagnet in 29 of 41, and gave moments to 30 of 43 that have no magnetic order."}, "notes": ["The moments are spins alone, and a site's is that within a sphere whose radius is about 0.4 of its atom's shortest bond.", "The values with spin–orbit coupling rest on a further run, with no atom moved and the spins started along c. All the others leave it out.", "Nearly all the compounds of Cm and Fr from which the hull is built are copies of like elements' compounds, so a missing competing phase is likelier than usual.", "The gap of a halide in r²SCAN+rVV10 is typically 25 to 35% too narrow, by our tests.", "With spin–orbit coupling a gap in r²SCAN+rVV10 is usually too narrow, so it needn't be nearer the real one than the gap without."], "caution": "Some of these results are doubtful; see the notes after them.", "values": {"magnetic_order": "ferromagnetic", "kind_of_order_is_decided_in_this_method": false, "net_moment_μB_per_formula_unit": 7.0, "magnetisation_T": 0.26, "site_moments_μB": {"Cm": 6.65}, "with_spin_orbit": {"sizes_of_spin_moments_μB": {"Cm": 6.48}, "net_spin_moment_μB_per_formula_unit": 6.83}, "without_it_on_the_same_k_points": {"sizes_of_spin_moments_μB": {"Cm": 6.65}, "net_spin_moment_μB_per_formula_unit": 7.0}, "list_of_orders": [{"order": "spins opposed in 2/3 of the Cm–Cm pairs at 7.64 Å", "energy_meV_per_magnetic_atom": -0.2}, {"order": "spins opposed in half of the Cm–Cm pairs at 7.64 Å", "energy_meV_per_magnetic_atom": -0.1}, {"order": "parallel spins", "energy_meV_per_magnetic_atom": 0}]}, "structure": {"cell": {"a": 10.805}, "sites": [["Fr", "8c", 0.25, 0.25, 0.25], ["Na", "4a", 0, 0, 0], ["Cm", "4b", 0.5, 0.5, 0.5], ["Cl", "24e", 0.2514, 0, 0]], "relaxed_in": "r²SCAN+rVV10", "starting_structure": "a guess, made by putting other elements into another crystal's structure, with its cell estimated from like compounds, by learned potentials and a fit to DFT's volumes"}, "ground_state": {"method": "r²SCAN+rVV10", "program": "dft", "energy_above_hull_meV_per_atom": 0}, "notes_on_the_results": {"notes": ["By their coarse meshes of k-points, the list's energies can be several meV off.", "The magnetic order is undecided, since the lowest states are too close to rank with confidence. One of them has opposed spins and no net moment, and the values are for another. The spins lie 7.6 Å or more apart and hardly couple, so they would be paramagnetic at all but the lowest temperatures.", "No state is clearly lower than this one, of those found from three collinear starts. The list's distances and energies, per Cm, are from rougher runs with fewer k-points, on the structure relaxed from parallel spins. With the full k-points, and relaxed only where that promised a gain, the best other state lies 0.1 meV per Cm lower. That is so slight that parallel spins are shown by convention. The gap depends on the order: in r²SCAN+rVV10 and on the same k-points, another state, with opposed spins and no net moment, has a gap that is 0.07 eV wider."]}}